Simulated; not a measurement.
{"material": "P6₃mc CdS(11-20) on I-42m Cu₂ZnSiTe₄(110)", "family": "junctions of semiconductors and insulators", "design": {"substrate": "Cu2ZnSiTe4", "film": "CdS", "fit": 1}, "method": "One abrupt interface between two stoichiometric slabs in vacuum, at 0 K, with the film strained to the substrate. Each crystal was relaxed beforehand in r²SCAN+rVV10 in VASP. The learned potential PET-MAD ranked its faces and endings, and with D3 chose the arrangement, and but for a ferromagnet set the film's thinning and inner displacements and each slab's far face, which DFT holds as they are. r²SCAN+rVV10 in our DFT code (PAW, 480 eV, dipole correction) relaxed up to 6 Å on each side of the interface, and the same atoms of each slab alone, for up to three pairs of endings. The values are those of the pair with the highest work of separation less what its two cuts cost in the potential. Band edges are those of the unstrained bulk crystals in HSE06, plus any spin–orbit shift from r²SCAN in VASP, lined up by the atoms' potentials in each slab's middle, and followed to the interface along any field there.", "check_against_measurements": {"summary": "The valence offsets were compared with published measurements on 103 pairs, whatever face was measured, and the conduction offsets on 40, many of them derived from measured gaps. They were 0.91 and 0.93 eV off (root mean square). Half of the valence offsets were within 0.38 eV, but 19 missed by over 1 eV, and the worst by 3.9 eV. Sorted afterwards, those with a face that is said to be made neutral by a partly filled plane, or with a warning of a field, did no better than predicting no change, and those with a gap of over 6 eV were about 1.2 eV off. The work and the dipole are unchecked. About a fifth of the library was added after this comparison: most of its magnets, ordered alloys and semimetals, every crystal of over 24 atoms, and those with Pr, Nd or a noble gas.", "properties": {"valence offset": {"bar": "missed, with a mean error in a change of 0.92 eV, against a bar of 0.35 and 1.76 for predicting no change", "least_change_taken_as_resolved": "0.95 eV"}, "conduction offset": {"bar": "missed, with a mean error in a change of 0.70 eV, against a bar of 0.35 and 1.42 for predicting no change", "least_change_taken_as_resolved": "0.95 eV"}}}, "known_limit": "An outer plane is only partly filled on Cu₂ZnSiTe₄(110) (which keeps CuTe of a plane of Cu₂Te₂). Such a face's bare levels may be far from a real surface's, and so may the line-up where the crystals hardly bond. The comparison with measurements didn't count these among its partly filled polar planes. Our DFT code often warns that a k-mesh, which is shifted off Γ, lacks the crystal's symmetry. For 107 bulk crystals with that warning, the HSE06 gaps were within 0.1 eV of VASP's. Its effect on the slabs is untested.", "warnings": ["Nothing tests whether the two crystals would react, or whether this interface could be grown. Other faces, endings or oxygen contents can give very different values."], "caution": "Some of these results are doubtful; see the notes after them.", "substrate": {"formula": "Cu2ZnSiTe4", "space_group": "I-42m", "lattice_lengths_A": [5.952, 5.952, 11.845], "face": "(110)", "cells_in_the_ending": 1, "outer_planes_before_relaxing": "CuTe, ZnSiTe₂ at 2.1 Å", "hse06_gap_eV": 0.88, "spin_orbit_coupling_included": true, "bare_ionisation_energy_eV": 5.18, "bare_electron_affinity_eV": 4.3}, "film": {"formula": "CdS", "space_group": "P6_3mc", "lattice_lengths_A": [4.149, 4.149, 6.761], "face": "(11-20)", "cells_in_the_ending": 1, "outer_planes_before_relaxing": "Cd₂S₂, Cd₂S₂ at 2.1 Å", "hse06_gap_eV": 2.19, "spin_orbit_coupling_included": true, "bare_ionisation_energy_eV": 6.69, "bare_electron_affinity_eV": 4.5}, "fit": "3 cells of CdS(11-20) on 3 of Cu₂ZnSiTe₄(110), with [1-100] along [1-11], in 149.6 Å² and 252 atoms; the film is strained by +1.6% and +1.0% in the plane and −1.3% along its normal", "values": {"valence_offset_eV": -1.26, "conduction_offset_eV": 0.06, "work_of_separation_J_per_m2": 0.43, "shortest_distance_across_A": 2.19, "interface_dipole_eV": 0.25, "alignment": "between types I and II, as the two conduction edges are nearly level"}, "standard_errors": {}, "definitions": {"valence_offset_eV": "The film's valence edge less the substrate's.", "conduction_offset_eV": "The film's conduction edge less the substrate's.", "work_of_separation_J_per_m2": "The energy to part the interface into two relaxed slabs, with the film still strained.", "shortest_distance_across_A": "The shortest distance between an atom of the substrate and one of the film.", "interface_dipole_eV": "How far joining raises the film's levels against the substrate's, from where a common vacuum level puts them."}, "search": ["the learned potential PET-MAD, with D3's dispersion, relaxed 32 placings, and has a work of separation of 0.43 J/m² for this one", "Cu₂ZnSiTe₄ ends, before relaxing and in one cell of its face, in CuTe, ZnSiTe₂ at 2.1 Å", "CdS ends, before relaxing and in one cell of its face, in Cd₂S₂, Cd₂S₂ at 2.1 Å"], "other_endings": [], "bonding": "shortest distance across 2.19 Å (S–Cu, the film's atom first); contacts within 1.17 times their covalent radii and 0.7 Å of both atoms' shortest: S–Cu 2.0 per nm² at 2.19–2.30 Å, Cd–Te 2.0 per nm² at 2.84–2.94 Å", "structure": {"cell_A": [[7.266, 0.0, 0.0], [0.096, 20.584, 0.0], [0.0, 0.0, 57.6]], "symbols": "Cu Te Zn Si Te Te Te Cu Cu Te Zn Si Te Te Te Cu Cu Te Zn Si Te Te Te Cu Cu Te Zn Si Te Te Te Cu Cu Te Zn Si Te Te Te Cu Cu Te Zn Si Te Te Te Cu Cu Te Zn Si Te Te Te Cu Cu Te Zn Si Te Te Te Cu Cu Te Zn Si Te Te Te Cu Cu Te Zn Si Te Te Te Cu Cu Te Zn Si Te Te Te Cu Cu Te Zn Si Te Te Te Cu Cu Te Zn Si Te Te Te Cu Cu Te Zn Si Te Te Te Cu Cu Te Zn Si Te Te Te Cu Cu Te Zn Si Te Te Te Cu Cu Te Zn Si Te Te Te Cu Cu Te Zn Si Te Te Te Cu Cd Cd S S Cd Cd S S Cd Cd S S Cd Cd S S Cd Cd S S Cd Cd S S Cd Cd S S Cd Cd S S Cd Cd S S Cd Cd S S Cd Cd S S Cd Cd S S Cd Cd S S Cd Cd S S Cd Cd S S Cd Cd S S Cd Cd S S Cd Cd S S Cd Cd S S Cd Cd S S Cd Cd S S Cd Cd S S Cd Cd S S Cd Cd S S Cd Cd S S Cd Cd S S Cd Cd S S", "substrate_atoms": 144, "positions_from_the_learned_potential_A": [[4.23, 0.49, 7.74], [6.45, 0.96, 6.96], [2.89, 3.33, 9.76], [7.29, 20.57, 9.09], [2.4, 0.8, 9.29], [5.1, 4.31, 8.89], [6.08, 0.9, 11.23], [5.93, 3.47, 11.16], [3.72, 0.01, 11.34], [1.15, 4.33, 11.41], [7.27, 0.0, 13.41], [2.44, 3.43, 13.41], [4.87, 4.2, 13.41], [2.51, 0.88, 13.41], [1.19, 4.32, 15.44], [3.63, 0.0, 15.51], [6.07, 3.43, 15.51], [6.01, 0.89, 15.58], [2.44, 3.43, 17.62], [7.27, 0.0, 17.62], [2.43, 0.77, 17.62], [4.95, 4.31, 17.62], [6.01, 0.89, 19.65], [6.07, 3.43, 19.72], [3.63, 0.0, 19.72], [1.19, 4.32, 19.79], [7.27, 0.0, 21.83], [2.44, 3.43, 21.83], [4.87, 4.2, 21.83], [2.51, 0.88, 21.83], [1.19, 4.32, 23.86], [3.63, 0.0, 23.93], [6.07, 3.43, 23.93], [6.01, 0.89, 24.0], [2.44, 3.43, 26.03], [7.27, 0.0, 26.03], [2.43, 0.77, 26.03], [4.95, 4.31, 26.03], [6.01, 0.89, 28.07], [6.2, 3.47, 28.14], [3.43, 0.11, 28.37], [1.34, 4.32, 28.18], [0.62, 20.47, 29.7], [2.66, 3.58, 30.28], [5.23, 4.0, 30.45], [2.64, 1.02, 30.67], [1.92, 5.48, 31.69], [6.57, 5.79, 31.95], [1.84, 7.35, 7.74], [4.06, 7.82, 6.96], [0.5, 10.19, 9.76], [4.81, 6.84, 9.09], [7.28, 7.66, 9.29], [2.71, 11.17, 8.89], [3.69, 7.76, 11.23], [3.54, 10.33, 11.16], [1.33, 6.87, 11.34], [6.02, 11.19, 11.41], [4.88, 6.86, 13.41], [7.31, 10.29, 13.41], [2.48, 11.06, 13.41], [0.12, 7.74, 13.41], [6.06, 11.18, 15.44], [1.24, 6.86, 15.51], [3.68, 10.29, 15.51], [3.62, 7.75, 15.58], [7.31, 10.29, 17.62], [4.88, 6.86, 17.62], [0.04, 7.63, 17.62], [2.56, 11.17, 17.62], [3.62, 7.75, 19.65], [3.68, 10.29, 19.72], [1.24, 6.86, 19.72], [6.06, 11.18, 19.79], [4.88, 6.86, 21.83], [7.31, 10.29, 21.83], [2.48, 11.06, 21.83], [0.12, 7.74, 21.83], [6.06, 11.18, 23.86], [1.24, 6.86, 23.93], [3.68, 10.29, 23.93], [3.62, 7.75, 24.0], [7.31, 10.29, 26.03], [4.88, 6.86, 26.03], [0.04, 7.63, 26.03], [2.56, 11.17, 26.03], [3.65, 7.71, 28.11], [3.5, 10.3, 28.25], [1.2, 6.87, 28.18], [5.87, 11.23, 28.01], [5.29, 6.52, 29.76], [6.85, 10.33, 30.12], [2.1, 11.12, 30.25], [0.19, 7.88, 30.32], [5.5, 11.07, 32.1], [3.03, 10.45, 32.5], [6.72, 14.21, 7.74], [1.67, 14.68, 6.96], [5.38, 17.05, 9.76], [2.42, 13.71, 9.09], [4.89, 14.52, 9.29], [0.32, 18.04, 8.89], [1.3, 14.62, 11.23], [1.15, 17.19, 11.16], [6.2, 13.73, 11.34], [3.63, 18.05, 11.41], [2.49, 13.72, 13.41], [4.92, 17.15, 13.41], [0.09, 17.92, 13.41], [5.0, 14.6, 13.41], [3.67, 18.04, 15.44], [6.12, 13.72, 15.51], [1.29, 17.15, 15.51], [1.23, 14.61, 15.58], [4.92, 17.15, 17.62], [2.49, 13.72, 17.62], [4.92, 14.49, 17.62], [0.17, 18.03, 17.62], [1.23, 14.61, 19.65], [1.29, 17.15, 19.72], [6.12, 13.72, 19.72], [3.67, 18.04, 19.79], [2.49, 13.72, 21.83], [4.92, 17.15, 21.83], [0.09, 17.92, 21.83], [5.0, 14.6, 21.83], [3.67, 18.04, 23.86], [6.12, 13.72, 23.93], [1.29, 17.15, 23.93], [1.23, 14.61, 24.0], [4.92, 17.15, 26.03], [2.49, 13.72, 26.03], [4.92, 14.49, 26.03], [0.17, 18.03, 26.03], [1.21, 14.65, 28.02], [1.41, 17.2, 28.12], [6.03, 13.77, 28.23], [3.79, 18.1, 28.22], [2.87, 13.57, 29.71], [5.05, 17.09, 30.23], [0.28, 17.89, 30.29], [5.15, 14.55, 30.47], [4.11, 17.91, 32.37], [1.67, 17.34, 32.34], [0.91, 19.28, 50.02], [6.49, 2.12, 50.02], [1.32, 3.23, 50.64], [6.07, 20.39, 50.63], [4.91, 19.59, 48.56], [2.48, 2.43, 48.56], [4.88, 3.29, 48.46], [2.51, 20.44, 48.47], [1.29, 19.58, 46.39], [6.1, 2.42, 46.4], [1.23, 3.29, 46.47], [6.16, 20.45, 46.46], [4.94, 19.61, 44.4], [2.44, 2.46, 44.4], [4.85, 3.33, 44.4], [2.55, 20.48, 44.4], [1.3, 19.61, 42.35], [6.08, 2.46, 42.35], [1.22, 3.33, 42.35], [6.18, 20.48, 42.35], [4.94, 19.61, 40.31], [2.44, 2.46, 40.31], [4.85, 3.33, 40.31], [2.55, 20.48, 40.31], [1.24, 19.56, 38.36], [6.09, 2.45, 38.31], [1.19, 3.34, 38.3], [6.13, 20.48, 38.22], [4.88, 19.57, 36.16], [2.41, 2.37, 36.28], [4.77, 3.36, 36.3], [2.47, 20.4, 36.28], [0.81, 19.46, 34.7], [6.29, 2.15, 34.77], [1.21, 3.03, 34.21], [5.94, 20.45, 34.04], [0.84, 5.55, 50.02], [6.52, 8.98, 50.02], [1.35, 10.09, 50.64], [6.01, 6.67, 50.63], [4.85, 5.87, 48.56], [2.52, 9.29, 48.56], [4.91, 10.15, 48.46], [2.45, 6.72, 48.47], [1.23, 5.85, 46.39], [6.13, 9.28, 46.4], [1.26, 10.16, 46.47], [6.1, 6.73, 46.46], [4.87, 5.89, 44.4], [2.48, 9.32, 44.4], [4.88, 10.19, 44.4], [2.48, 6.76, 44.4], [1.24, 5.89, 42.35], [6.11, 9.32, 42.35], [1.25, 10.19, 42.35], [6.12, 6.76, 42.35], [4.87, 5.89, 40.31], [2.48, 9.32, 40.31], [4.88, 10.19, 40.31], [2.48, 6.76, 40.31], [1.24, 5.91, 38.28], [6.16, 9.31, 38.28], [1.31, 10.16, 38.22], [6.1, 6.75, 38.22], [4.89, 5.92, 36.12], [2.68, 9.33, 36.23], [5.09, 10.12, 36.11], [2.48, 6.75, 36.2], [1.09, 5.49, 34.53], [6.44, 9.2, 34.06], [1.58, 10.25, 34.15], [6.13, 6.69, 34.01], [0.88, 12.41, 50.02], [6.55, 15.84, 50.02], [1.39, 16.95, 50.64], [6.04, 13.53, 50.63], [4.88, 12.73, 48.56], [2.55, 16.16, 48.56], [4.95, 17.01, 48.46], [2.48, 13.58, 48.47], [1.26, 12.72, 46.39], [6.17, 16.15, 46.4], [1.29, 17.02, 46.47], [6.13, 13.59, 46.46], [4.91, 12.75, 44.4], [2.51, 16.18, 44.4], [4.91, 17.05, 44.4], [2.51, 13.62, 44.4], [1.27, 12.75, 42.35], [6.14, 16.18, 42.35], [1.28, 17.05, 42.35], [6.15, 13.62, 42.35], [4.91, 12.75, 40.31], [2.51, 16.18, 40.31], [4.91, 17.05, 40.31], [2.51, 13.62, 40.31], [1.27, 12.72, 38.31], [6.06, 16.1, 38.25], [1.16, 17.02, 38.32], [6.13, 13.56, 38.24], [4.91, 12.7, 36.16], [2.33, 16.14, 36.26], [4.69, 17.04, 36.33], [2.51, 13.59, 36.24], [0.87, 12.63, 34.62], [5.71, 16.19, 34.17], [0.87, 16.98, 34.35], [6.0, 13.7, 34.14]], "relaxed_positions_A": [[4.23, 0.49, 7.74], [6.45, 0.96, 6.96], [2.89, 3.33, 9.76], [7.29, 20.57, 9.09], [2.4, 0.8, 9.29], [5.1, 4.31, 8.89], [6.08, 0.9, 11.23], [5.93, 3.47, 11.16], [3.72, 0.01, 11.34], [1.15, 4.33, 11.41], [7.27, 0.0, 13.41], [2.44, 3.43, 13.41], [4.87, 4.2, 13.41], [2.51, 0.88, 13.41], [1.19, 4.32, 15.44], [3.63, 0.0, 15.51], [6.07, 3.43, 15.51], [6.01, 0.89, 15.58], [2.44, 3.43, 17.62], [7.27, 0.0, 17.62], [2.43, 0.77, 17.62], [4.95, 4.31, 17.62], [6.01, 0.89, 19.65], [6.07, 3.43, 19.72], [3.63, 0.0, 19.72], [1.19, 4.32, 19.79], [7.27, 0.0, 21.83], [2.44, 3.43, 21.83], [4.87, 4.2, 21.83], [2.51, 0.88, 21.83], [1.19, 4.32, 23.86], [3.63, 0.0, 23.93], [6.07, 3.43, 23.93], [6.01, 0.89, 24.0], [2.44, 3.43, 26.03], [7.27, 0.0, 26.03], [2.43, 0.77, 26.03], [4.95, 4.31, 26.03], [6.0, 0.89, 28.06], [6.18, 3.45, 28.13], [3.47, 0.1, 28.35], [1.32, 4.31, 28.18], [0.58, 20.48, 29.72], [2.65, 3.59, 30.26], [5.23, 4.02, 30.44], [2.63, 1.02, 30.63], [1.9, 5.45, 31.72], [6.56, 5.79, 31.93], [1.84, 7.35, 7.74], [4.06, 7.82, 6.96], [0.5, 10.19, 9.76], [4.81, 6.84, 9.09], [7.28, 7.66, 9.29], [2.71, 11.17, 8.89], [3.69, 7.76, 11.23], [3.54, 10.33, 11.16], [1.33, 6.87, 11.34], [6.02, 11.19, 11.41], [4.88, 6.86, 13.41], [7.31, 10.29, 13.41], [2.48, 11.06, 13.41], [0.12, 7.74, 13.41], [6.06, 11.18, 15.44], [1.24, 6.86, 15.51], [3.68, 10.29, 15.51], [3.62, 7.75, 15.58], [7.31, 10.29, 17.62], [4.88, 6.86, 17.62], [0.04, 7.63, 17.62], [2.56, 11.17, 17.62], [3.62, 7.75, 19.65], [3.68, 10.29, 19.72], [1.24, 6.86, 19.72], [6.06, 11.18, 19.79], [4.88, 6.86, 21.83], [7.31, 10.29, 21.83], [2.48, 11.06, 21.83], [0.12, 7.74, 21.83], [6.06, 11.18, 23.86], [1.24, 6.86, 23.93], [3.68, 10.29, 23.93], [3.62, 7.75, 24.0], [7.31, 10.29, 26.03], [4.88, 6.86, 26.03], [0.04, 7.63, 26.03], [2.56, 11.17, 26.03], [3.62, 7.72, 28.1], [3.49, 10.31, 28.24], [1.19, 6.86, 28.16], [5.86, 11.24, 28.02], [5.25, 6.56, 29.78], [6.86, 10.33, 30.11], [2.1, 11.14, 30.24], [0.19, 7.88, 30.29], [5.49, 10.98, 32.1], [3.0, 10.46, 32.48], [6.72, 14.21, 7.74], [1.67, 14.68, 6.96], [5.38, 17.05, 9.76], [2.42, 13.71, 9.09], [4.89, 14.52, 9.29], [0.32, 18.04, 8.89], [1.3, 14.62, 11.23], [1.15, 17.19, 11.16], [6.2, 13.73, 11.34], [3.63, 18.05, 11.41], [2.49, 13.72, 13.41], [4.92, 17.15, 13.41], [0.09, 17.92, 13.41], [5.0, 14.6, 13.41], [3.67, 18.04, 15.44], [6.12, 13.72, 15.51], [1.29, 17.15, 15.51], [1.23, 14.61, 15.58], [4.92, 17.15, 17.62], [2.49, 13.72, 17.62], [4.92, 14.49, 17.62], [0.17, 18.03, 17.62], [1.23, 14.61, 19.65], [1.29, 17.15, 19.72], [6.12, 13.72, 19.72], [3.67, 18.04, 19.79], [2.49, 13.72, 21.83], [4.92, 17.15, 21.83], [0.09, 17.92, 21.83], [5.0, 14.6, 21.83], [3.67, 18.04, 23.86], [6.12, 13.72, 23.93], [1.29, 17.15, 23.93], [1.23, 14.61, 24.0], [4.92, 17.15, 26.03], [2.49, 13.72, 26.03], [4.92, 14.49, 26.03], [0.17, 18.03, 26.03], [1.2, 14.65, 28.02], [1.39, 17.2, 28.12], [6.04, 13.76, 28.2], [3.77, 18.1, 28.23], [2.86, 13.59, 29.71], [5.04, 17.1, 30.22], [0.28, 17.91, 30.29], [5.15, 14.55, 30.44], [4.09, 17.87, 32.37], [1.64, 17.37, 32.34], [0.91, 19.26, 50.03], [6.49, 2.11, 50.03], [1.32, 3.22, 50.65], [6.07, 20.38, 50.64], [4.91, 19.58, 48.57], [2.48, 2.42, 48.57], [4.88, 3.28, 48.48], [2.51, 20.43, 48.48], [1.29, 19.56, 46.41], [6.1, 2.41, 46.41], [1.23, 3.28, 46.48], [6.16, 20.44, 46.48], [4.94, 19.6, 44.41], [2.44, 2.45, 44.41], [4.85, 3.31, 44.41], [2.55, 20.47, 44.41], [1.3, 19.6, 42.36], [6.08, 2.45, 42.37], [1.22, 3.31, 42.37], [6.18, 20.47, 42.37], [4.94, 19.6, 40.32], [2.44, 2.45, 40.32], [4.85, 3.31, 40.32], [2.55, 20.47, 40.32], [1.24, 19.55, 38.35], [6.08, 2.44, 38.31], [1.19, 3.34, 38.31], [6.13, 20.47, 38.23], [4.87, 19.56, 36.16], [2.41, 2.37, 36.3], [4.76, 3.35, 36.31], [2.47, 20.4, 36.29], [0.83, 19.46, 34.67], [6.29, 2.15, 34.77], [1.22, 3.02, 34.23], [5.94, 20.45, 34.05], [0.84, 5.54, 50.03], [6.52, 8.97, 50.03], [1.35, 10.08, 50.65], [6.01, 6.65, 50.64], [4.85, 5.85, 48.57], [2.52, 9.28, 48.57], [4.91, 10.14, 48.48], [2.45, 6.7, 48.48], [1.23, 5.84, 46.41], [6.13, 9.27, 46.41], [1.26, 10.14, 46.48], [6.1, 6.71, 46.48], [4.87, 5.88, 44.41], [2.48, 9.31, 44.41], [4.88, 10.18, 44.41], [2.48, 6.74, 44.41], [1.24, 5.88, 42.36], [6.11, 9.31, 42.37], [1.25, 10.18, 42.37], [6.12, 6.74, 42.37], [4.87, 5.88, 40.32], [2.48, 9.31, 40.32], [4.88, 10.18, 40.32], [2.48, 6.74, 40.32], [1.24, 5.9, 38.28], [6.16, 9.31, 38.28], [1.32, 10.16, 38.24], [6.1, 6.74, 38.23], [4.89, 5.91, 36.12], [2.69, 9.31, 36.24], [5.11, 10.12, 36.12], [2.49, 6.75, 36.22], [1.1, 5.49, 34.54], [6.46, 9.18, 34.07], [1.6, 10.23, 34.16], [6.15, 6.66, 34.02], [0.88, 12.4, 50.03], [6.55, 15.83, 50.03], [1.39, 16.94, 50.65], [6.04, 13.51, 50.64], [4.88, 12.71, 48.57], [2.55, 16.14, 48.57], [4.95, 17.0, 48.48], [2.48, 13.56, 48.48], [1.26, 12.7, 46.41], [6.17, 16.13, 46.41], [1.29, 17.0, 46.48], [6.13, 13.57, 46.48], [4.91, 12.74, 44.41], [2.51, 16.17, 44.41], [4.91, 17.04, 44.41], [2.51, 13.6, 44.41], [1.27, 12.74, 42.36], [6.14, 16.17, 42.37], [1.28, 17.04, 42.37], [6.15, 13.6, 42.37], [4.91, 12.74, 40.32], [2.51, 16.17, 40.32], [4.91, 17.04, 40.32], [2.51, 13.6, 40.32], [1.27, 12.72, 38.3], [6.06, 16.09, 38.25], [1.16, 17.01, 38.34], [6.13, 13.54, 38.25], [4.91, 12.69, 36.15], [2.33, 16.13, 36.25], [4.69, 17.04, 36.35], [2.51, 13.58, 36.24], [0.88, 12.61, 34.6], [5.71, 16.2, 34.17], [0.87, 16.98, 34.36], [6.01, 13.71, 34.15]], "largest_force_eV_per_A": 0.026}, "notes_on_the_results": {"warnings": ["The interface has rearranged, moving an atom of Cu in Cu₂ZnSiTe₄ by 2.4 Å. The work includes that, and another search could end elsewhere."]}, "run_times": ["structure search with the learned potential PET-MAD and D3 (252 atoms): 439 s on 16 vCPUs (AMD EPYC).", "r²SCAN+rVV10 potentials and edges of a bulk crystal in our DFT code, 2 runs (4 to 8 atoms): 5 to 8 s each on 16 vCPUs (AMD EPYC, Intel Xeon).", "HSE06 band edges of a bulk crystal in our DFT code, 2 runs (4 to 8 atoms): 17 to 23 s each on 16 vCPUs (AMD EPYC, Intel Xeon).", "r²SCAN+rVV10 relaxation of a slab in our DFT code, 3 runs (108 to 252 atoms): 90 to 1,018 s each on 16 vCPUs (AMD EPYC).", "r²SCAN+rVV10 single point of a slab in our DFT code (252 atoms): 358 s on 60 vCPUs (AMD EPYC).", "r²SCAN+rVV10 single point of a slab in our DFT code, 2 runs (108 to 144 atoms): 137 to 225 s each on 16 vCPUs (AMD EPYC)."]}